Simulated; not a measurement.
{"reaction": "Mo(OH)Cl4 + H2O → Mo(OH)2Cl3 + HCl", "what": "Protolysis in the gas: the OH of H2O takes the place of Cl on Mo, and that leaves with its H.", "about": "One reaction of two uncharged molecules in the gas. The first is a precursor for atomic layer or chemical vapour deposition, a fragment of one or the product of its earlier exchanges, and the other a co-reactant, etchant, by-product or radical that it may meet. Such reactions run where doses overlap, and are only analogues of those on a surface. The reaction was listed by rule, so the same pair may react faster in another way, and its molecules may never have been made. Each is taken as a monomer, though some, such as BH3 and many of Al's, dimerise. Formulas show which atoms are joined, and no multiple bonds.", "method": {"program": "PySCF 2.15.1, in Gaussian basis sets with density fitting. Elements beyond Kr have scalar-relativistic core potentials, and lighter ones no relativity.", "search": "The learned potential OrbMol-v2 searched each molecule's shapes, conformers and spins. It sought the path from random guesses with the bonds half made, and by drawing the free molecules together, and followed each saddle down on both sides. Isomers of one complex are taken to interconvert freely.", "structures": "The lowest few forms of each molecule and the lowest path's saddles were relaxed in ωB97X-D3(BJ), in def2-TZVP with def2-SVP on C and H. So were that path's intermediates, and the reactants' complex and the deepest one where the potential binds them by over 34 kJ/mol, in one whole spin. That functional also gave the harmonic vibrations (by finite differences), the dipoles, the Mayer bond orders and the Hirshfeld charges, whose free atoms are spherical, spin-restricted Hartree–Fock ones.", "energies": "Single points on those structures in def2-TZVPD, with no counterpoise correction. ωB97M-V is the main method, and each molecule has the spin that is lowest in it. Open shells are unrestricted, and so is a singlet saddle, pair's complex or molecule with a partly filled d shell, where ωB97X-D3(BJ) finds that lower. Those states were tested for stability only in that functional, from which the others start. The d⁰ molecules of Cr, Ru and Os were tested too, unless a doubt says otherwise, but are taken as open shells only where all four functionals prefer that by 8 kJ/mol or more, since exact exchange favours it. Other singlet molecules are restricted and untested. r²SCAN has no exact exchange, and usually puts barriers too low. Spin–orbit coupling is left out, but for the levels of free O, OH and halogen atoms, which are from separate first-order PBE0 runs in our DFT code.", "CCSD(T)": "On restricted Hartree–Fock orbitals with a frozen core, in def2-TZVPP, plus MP2's change on going to def2-QZVPP. It isn't extrapolated to a complete basis. Transition metals' outer s and p shells, and the d shells of Ga to Br and In to I, are correlated in these valence bases with no counterpoise correction, which overbinds their saddles and complexes (by up to 26 kJ/mol, or 39%, in a few tests in MP2).", "thermal_terms": "Ideal gases at 1 bar, of rigid rotors with unscaled harmonic vibrations, each in one conformer. The entropy of modes under about 100 cm⁻¹ is damped by Grimme's formula. All the methods share these terms.", "rates": "Transition-state theory from the free reactants over each saddle, with Eckart's tunnelling. That is in series with their meeting, as hard spheres 5 Å across, and with the products' parting, by detailed balance with such a meeting (or for a single product, with its falling apart at kT/h). They're forward rates, in the limit of high pressure, with any complex in a steady state. An error of 10 kJ/mol changes one eightfold at 300 °C. The shared entropies' error can be tenfold too, and isn't in the spread."}, "known_errors": ["Against measurements on small molecules, ωB97M-V missed three of our five marks. Its reaction enthalpies are off by 7 kJ/mol on average (8%) in 27 cases with no transition metal, which passed, and by 20 (24%) in 14 with one, which missed. Its 16 rates of abstraction are off threefold on average, which passed. Its 12 other rates are off twentyfold, and their changes between like cases by 106%, which missed. The worst are its only two of transition metals: Ti(NMe2)4 with NH3 is ten million times too slow, for no known reason, and Fe(CO)4 with H2, which changes spin, 20,000 times too fast. Its 20 activation energies are off by 7 kJ/mol (42%), which missed. In that order CCSD(T), which lacks that Ti case, is off by 6%, 16%, elevenfold, eightfold and 21%. Four more cases have no calculated rate. Nearly all the rates are of silanes and germanes, and none is of Mo, W, Ru, Rh or Ir, nor of an exchange between centres, a silylation, an addition to an oxo or a transfer of O.", "In 47 random cases with a rate, most of them small, a separate search from other random starts gave one over ten times higher in 1 (2%), by 300,000 times, and over ten times lower in 2.", "DFT refines only the potential's lowest saddle for a stage, unless that fails. "], "molecules": {"Mo(OH)Cl4": {"spin": "doublet", "reacting_bonds": ["Mo–Cl 2.32 Å, order 1.05"], "charges_e": ["Mo +0.74"], "dipole_D": 1.67, "symmetry_number": 1}, "H2O": {"spin": "singlet", "reacting_bonds": ["H–O 0.96 Å, order 1.00"], "dipole_D": 2.05, "symmetry_number": 2}, "Mo(OH)2Cl3": {"spin": "doublet", "reacting_bonds": ["Mo–O 1.83 Å, order 1.15"], "charges_e": ["Mo +0.81"], "dipole_D": 2.37, "symmetry_number": 1}, "HCl": {"spin": "singlet", "reacting_bonds": ["H–Cl 1.28 Å, order 0.99"], "dipole_D": 1.26, "symmetry_number": 1}}, "reaction_enthalpy_at_298_K_kJ_mol": {"ωB97M-V": -10.6, "PW6B95-D3(BJ)": 0.9, "PBE0-D3(BJ)": 0.8, "r²SCAN-D4": -3.2, "CCSD(T)": -4.1, "range": "11.5 kJ/mol, of values near zero", "signs": "too near zero to tell"}, "of_which_zero_point_kJ_mol": -5.0, "reaction_entropy_at_298_K_J_mol_K": -9.1, "ωB97M-V_reaction_free_energy_at_1_bar_kJ_mol": {"100 °C": -7.4, "200 °C": -6.9, "300 °C": -6.5, "400 °C": -6.2}, "paths": [{"whole_spin": "doublet", "tries": 256, "path": "The lowest found. A lower one may exist.", "stages": [{"saddle_between": "the reactants' complex and the products' complex, by descents in DFT", "imaginary_mode_cm-1": "579i", "enthalpy_over_the_free_reactants_at_298_K_kJ_mol": {"ωB97M-V": 2.7, "PW6B95-D3(BJ)": 9.7, "PBE0-D3(BJ)": 3.2, "r²SCAN-D4": -5.6, "CCSD(T)": 7.6, "range": "15.3 kJ/mol, of values near zero", "signs": "differ"}, "of_which_zero_point_kJ_mol": -1.9, "entropy_at_298_K_J_mol_K": -161.2, "parting": ["Mo–Cl 2.77 Å, order 0.45", "H–O 1.40 Å, order 0.25"], "forming": ["Mo–O 1.98 Å, order 0.82", "H–Cl 1.42 Å, order 0.67"], "charge_on_the_first_reactants_atoms_e": 0.0, "spin_on_them": 1.0, "structure_Å": "Mo 0.00 0.00 0.00; Cl -1.43 1.49 -1.08; Cl 1.70 -0.96 1.17; Cl 1.70 -0.03 -2.18; Cl -1.25 0.14 1.84; O -0.61 -1.46 -0.85; H -0.44 -1.79 -1.74; O 1.21 1.56 -0.05; H 1.78 0.99 -1.20; H 0.73 2.34 -0.37"}], "lowest_complexes_found": [{"what": "the reactants' complex", "enthalpy_over_the_free_reactants_at_298_K_kJ_mol": {"ωB97M-V": -61.2, "PW6B95-D3(BJ)": -53.8, "PBE0-D3(BJ)": -52.3, "r²SCAN-D4": -54.0, "range": "8.9 kJ/mol, 16% of their mean size", "signs": "agree"}, "entropy_at_298_K_J_mol_K": -146.2, "parting": ["Mo–Cl 2.30 Å, order 1.04", "H–O 0.97 Å, order 0.94"], "forming": ["Mo–O 2.27 Å, order 0.42", "H–Cl 2.62 Å, order 0.00"], "charge_on_the_first_reactants_atoms_e": -0.19, "spin_on_them": 1.0}]}], "rates": {"°C": [100, 200, 300, 400], "log10_rate_constant_cm3_per_molecule_and_s": {"ωB97M-V": [-15.1, -14.9, -14.7, -14.5], "PW6B95-D3(BJ)": [-16.1, -15.6, -15.3, -15.0], "PBE0-D3(BJ)": [-15.2, -14.9, -14.7, -14.5], "r²SCAN-D4": [-14.0, -14.0, -13.9, -13.8], "CCSD(T)": [-15.8, -15.4, -15.1, -14.9], "range": [2.1, 1.6, 1.4, 1.2]}, "ωB97M-V_log10_chance_per_collision": [-5.8, -5.6, -5.5, -5.3], "ωB97M-V_limited_at_300_°C_by": "a saddle", "ωB97M-V_tunnelling_factor_at_the_highest_saddle": [1.3, 1.2, 1.1, 1.1]}, "run_times": ["search over shapes, conformers and spins, with the learned potential OrbMol-v2, 4 runs (2 to 8 atoms): 10 to 33 s each on 4 vCPUs (AMD EPYC, Intel Xeon).", "ωB97X-D3(BJ) relaxations and vibrations, and single points in four functionals, in PySCF, 2 runs (7 to 8 atoms): 2,165 to 2,235 s each on 16 vCPUs (AMD EPYC).", "ωB97X-D3(BJ) relaxations and vibrations, and single points in four functionals, in PySCF, 2 runs (2 to 3 atoms): 8 to 18 s each on 4 vCPUs (AMD EPYC).", "search for a reaction's path, with the learned potential OrbMol-v2, 2 runs (10 atoms): 173 to 205 s each on 16 vCPUs (AMD EPYC, Intel Xeon).", "ωB97X-D3(BJ) saddle search and vibrations, and single points in four functionals, in PySCF (10 atoms): 3,210 s on 8 vCPUs (AMD EPYC).", "ωB97X-D3(BJ) relaxation of a complex, its vibrations, and single points in four functionals, in PySCF (10 atoms): 2,008 s on 8 vCPUs (AMD EPYC).", "CCSD(T) in a triple-zeta basis, and MP2 in that and a quadruple-zeta one, in PySCF (10 atoms): 11,530 s on 32 vCPUs (Intel Xeon).", "CCSD(T) in a triple-zeta basis, and MP2 in that and a quadruple-zeta one, in PySCF, 2 runs (7 to 8 atoms): 4,269 to 4,447 s each on 16 vCPUs (AMD EPYC).", "CCSD(T) in a triple-zeta basis, and MP2 in that and a quadruple-zeta one, in PySCF, 2 runs (2 to 3 atoms): 4 to 5 s each on 4 vCPUs (AMD EPYC)."]}